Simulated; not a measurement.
{"what": "One Ar atom of 25 eV hits Ge(100)-(2×1), with one Cl on each dimer atom, along the normal, as an ion from a plasma would", "aimed_at": "point 1 of an evenly scattered sequence", "series": "Other records change one of the energy, the projectile, the angle, the aim and the surface.", "method": "Born–Oppenheimer dynamics on r²SCAN forces from plane-wave PAW DFT in VASP, at a cutoff of 400 eV, with the PAW files Ge_d, H_GW, Cl_h and Ar_GW, the Γ point, Gaussian smearing of 0.08 eV and no dipole correction. Our script moved the atoms by velocity Verlet, with a varying time step. The slab was relaxed in r²SCAN, to forces of 0.04 eV/Å, and starts at rest, with no thermal or zero-point motion. The Ar arrives as a neutral atom with 25 eV far from the surface, and stands for an ion that has been neutralised on its way in. The atoms at the slab's back are on weak springs, with friction and a mass of at least 16 daltons, so that they take up the shock as a deep solid would. Atoms over 6.4 Å to the side of the first contact have a weaker friction, which takes up what would have spread sideways, unless the projectile has touched them or they're off their sites. Spin-polarised states are tried as atoms come loose. They're also tried every 70 steps while a bond is broken. If a trial's state is lower, and the atom or group that gains the moment is loose, that gets the difference back as motion, having been pulled back by too high a state. Otherwise the difference is lost. Whatever comes clear of the slab is taken out of the cell, and its energy is corrected for the rest of its way by calculating it and the slab apart. The run ends 60 fs after the last atom had 1 eV or was on its way out, or at a limit of time or steps. It goes on for up to 510 fs after the hardest collision while a halogen, or a projectile heavier than He, is driven in and most of the energy is potential, since it may then rebound. If a bond has changed, an atom other than H is over 2 Å from its place, or the slab has gained or lost an atom, it's then relaxed with its back held, which is a sudden quench.", "surface": "The slab was cut from the bulk crystal, with 7 atomic layers and an H-capped back. The lowest 2 layers and their H are held. For this impact it was repeated sideways, to 2 times the area and thickened by 2.8 Å of its crystal. The cell is Ge₁₄₄Cl₁₆H₃₂, over 256 Å², and 14.1 Å thick. Here only 64 atoms count as its back, and the rest are free.", "known_errors": "This is one trajectory, and no yield or mean. The first collision changes smoothly with the aim and the energy, but what leaves and what damage stays can change wholly with a shift of a few tenths of an Å, as a real surface's vibrations would bring. The surface is undamaged, where one under a plasma is soon disordered. The electrons stay in their ground state, so an ion's neutralisation energy and any heating of the electrons are left out. Along the part of its path that lies no more than 1 Å outside the slab, Lindhard and Scharff's formula puts the projectile's loss to them at 1.2 eV (5% of its energy), which is only a rough guide for so slow an atom. The usual cells' sizes and frictions were tested with the learned potential NEP89 and a ZBL repulsion, on 780 impacts of Ar at 25 to 75 eV on 13 surfaces, against cells of about 800 to 1,500 atoms, which for the amorphous ones were wider but no deeper. The projectile's fate was the same in 97%, and the energy that it kept differed by a mean 0.4% of the impact's. Where either cell lost an atom off its top, both lost as many in about 70%. The counts of broken bonds differed by 28% of their mean. This sort of impact hasn't been checked against measurements.", "depths": "Depths count down from the host's top, which is the highest atom of its own elements in the slab at rest, outside any loose molecule, and are negative above that. Bonds are judged by distance.", "first_atoms_near_the_line_of_flight_in_r²SCAN": [{"atom": "Cl", "depth_Å": -2.03, "off_the_line_by_Å": 0.9, "bonded_to": "1 Ge", "its_shortest_bond_Å": 2.16, "Bader_charge_e": -0.51}, {"atom": "Ge", "depth_Å": 0.0, "off_the_line_by_Å": 0.65, "bonded_to": "3 Ge and 1 Cl", "its_shortest_bond_Å": 2.16, "Bader_charge_e": 0.51}, {"atom": "Ge", "depth_Å": 1.25, "off_the_line_by_Å": 1.46, "bonded_to": "4 Ge", "its_shortest_bond_Å": 2.45}, {"atom": "Ge", "depth_Å": 2.79, "off_the_line_by_Å": 1.92, "bonded_to": "4 Ge", "its_shortest_bond_Å": 2.43}], "outcome_in_r²SCAN": "The Ar is reflected, and keeps 2.16 eV (8.6% of its energy). Nothing else leaves within 534 fs. Once relaxed, atoms of the slab that have moved by over 1 Å: 2 Cl (the deepest began 2.0 Å above the host's top). The furthest move is 9.16 Å. Bonds between its remaining atoms that are broken: 1 Ge–Ge and 1 Ge–Cl. New ones: 2 Ge–Cl (2.32 to 2.38 Å).", "the_trajectory_in_r²SCAN": {"fs": 534, "steps": 209, "the_projectile's_greatest_depth_Å": -1.05, "its_closest_approaches_Å": {"Cl": 1.71, "Ge": 1.97}, "what_came_clear": [{"what": "Ar", "through": "the top", "clear_after_fs": 192, "kinetic_energy_far_away_eV": 2.16, "degrees_from_the_normal": 35, "turned_by_degrees": 145, "cost_of_the_rest_of_its_way_when_taken_out_eV": 0.04}], "greatest_kinetic_energy_of_one_of_the_slab's_atoms_eV": {"Ge": {"in_the_trajectory": 3.0, "from_a_head-on_collision_of_two_free_atoms": 22.89}, "Cl": {"in_the_trajectory": 13.51, "from_a_head-on_collision_of_two_free_atoms": 24.91}}, "where_the_energy_is_at_the_end_eV": {"the_motion_of_all_that_left": 2.16, "the_motion_of_all_that_stayed": 7.07, "potential_energy": 8.32, "taken_up_by_friction": 7.55, "lost_by_the_total's_error": -0.11}, "some_steps": {"columns": ["fs", "the projectile's depth, Å", "its kinetic energy, eV", "its nearest atom, Å", "the slab's kinetic energy, eV", "the potential energy, eV"], "rows": [[1.2, -5.6, 25.01, "Cl 3.68", 0.0, -0.01], [7.1, -4.95, 24.94, "Cl 3.06", 0.0, 0.06], [13.0, -4.3, 24.09, "Cl 2.45", 0.01, 0.89], [19.3, -3.66, 19.33, "Cl 1.92", 0.4, 5.27], [25.1, -3.16, 11.13, "Cl 1.71", 3.7, 10.24], [26.9, -3.04, 9.5, "Cl 1.74", 5.62, 9.94], [37.5, -2.56, 8.67, "Cl 2.58", 13.68, 2.66], [48.2, -2.17, 8.46, "Cl 2.89", 14.55, 2.02], [70.5, -1.45, 6.04, "Ge 2.45", 11.69, 7.28], [116.8, -1.31, 1.99, "Ge 2.68", 12.39, 10.3], [137.2, -1.77, 1.92, "Cl 2.67", 11.71, 10.64], [179.8, -2.89, 2.21, "Cl 3.72", 7.63, 14.02], [221.8, null, null, null, 8.36, 12.61], [515.8, null, null, null, 6.86, 8.82]]}}, "the_hardest_collision": {"about": "The step with the greatest force on the projectile, before anything had left. Its potential energy counts from the slab at rest and the projectile far away, and is a single point in each method on r²SCAN's structures. ", "fs": 25.1, "depth_Å": -3.16, "nearest_atom": "Cl", "distance_Å": 1.71, "r²SCAN_force_eV_per_Å": 26.2, "the_projectile's_kinetic_energy_eV": 11.13, "potential_energy_eV": {"r²SCAN": 10.24, "r²SCAN+rVV10": 10.12, "PBEsol": 9.5, "RPBE": 10.36}, "the_methods'_spread": "0.86 eV, which is 3% of the impact's energy"}, "afterwards": {"about": "The slab was relaxed in r²SCAN to forces of 0.06 eV/Å, which can leave a few tenths of an eV of strain. The lasting energy is that of this slab, and of each atom or group that was taken out, relaxed and at rest, over the untouched slab's and the free projectile's. The other methods' are single points on r²SCAN's structures. One k-point couples the damage to its periodic images, so each method's value includes +0.20 eV, by which a shifted 2×2 mesh changes r²SCAN's on the same structures.", "lasting_energy_eV (negative is downhill)": {"r²SCAN": 1.73, "r²SCAN+rVV10": 1.64, "PBEsol": 1.48, "RPBE": 1.92}, "methods_on_its_sign": "they agree", "starting_places_with_no_like_atom_within_1_Å": "2 Cl", "the_furthest_moves_of_over_1_Å": ["Cl from -0.90 -0.01 2.03 to -7.66 -6.00 0.48", "Cl from 4.76 5.65 2.03 to 6.29 5.77 2.50"]}, "starting_structure": {"about": "36 atoms at and beneath the first contact, relaxed in r²SCAN. All places are in Cartesian Å, with x and y from the aim, and z from the host's top. The line of flight crosses x = y = 0 at z = 4.02.", "cell": [[11.313, 11.313, 0.0], [-11.313, 11.313, 0.0], [0.0, 0.0, 28.1]], "r²SCAN_gap_on_these_k-points_eV": 1.06, "atoms": ["Cl -0.90 -0.01 2.03", "Cl 1.93 2.82 2.02", "Cl 1.92 -2.83 2.03", "Cl -3.73 2.82 2.03", "Cl -3.73 -2.84 2.03", "Cl 4.75 0.00 2.03", "Cl -0.91 5.65 2.03", "Cl -0.91 -5.66 2.03", "Ge -0.38 -0.53 0.00", "Ge 1.40 -2.32 0.00", "Ge 2.44 2.30 0.00", "Ge 4.23 0.51 0.00", "Ge -3.21 -3.36 0.00", "Ge -1.42 -5.14 0.00", "Ge -4.25 3.34 0.00", "Ge -1.42 6.17 0.00", "Ge 0.57 1.35 -1.25", "Ge -2.26 -1.48 -1.25", "Ge 3.27 -1.36 -1.25", "Ge 0.44 -4.19 -1.25", "Ge -2.38 4.30 -1.25", "Ge 3.40 4.18 -1.25", "Ge -5.21 1.47 -1.25", "Ge 6.10 1.47 -1.25", "Ge -0.91 2.82 -2.56", "Ge -3.74 0.00 -2.56", "Ge 4.75 -2.83 -2.56", "Ge 1.92 0.00 -2.79", "Ge -0.91 -2.83 -2.79", "Ge 4.75 2.82 -2.80", "Ge -2.32 1.41 -4.01", "Ge 0.51 4.24 -4.01", "Ge 0.51 -1.42 -4.17", "Ge 3.34 1.41 -4.17", "Ge -2.32 -4.25 -4.17", "Ge -0.92 0.01 -5.50"]}, "run_times": ["r²SCAN relaxation in VASP (192 atoms): 2,126 s on 32 vCPUs (Intel Xeon).", "single points of a free atom or molecule in VASP, in several spin states (r²SCAN) (1 atoms): 32 s on 16 vCPUs (AMD EPYC).", "a leg of a r²SCAN trajectory in VASP, 12 runs (193 atoms): 3,409 to 7,753 s each on 32 vCPUs (AMD EPYC, Intel Xeon).", "single points in VASP (r²SCAN, r²SCAN+rVV10, PBEsol, RPBE), 3 runs (192 to 193 atoms): 1,191 to 2,190 s each on 32 vCPUs (AMD EPYC).", "single points of a free atom or molecule in VASP, in several spin states (r²SCAN, r²SCAN+rVV10, PBEsol, RPBE) (1 atoms): 54 s on 16 vCPUs (AMD EPYC).", "r²SCAN relaxation in VASP, after an impact (192 atoms): 7,925 s on 32 vCPUs (AMD EPYC).", "single point in VASP (r²SCAN), 2 runs (192 atoms): 2,332 to 2,508 s each on 32 vCPUs (AMD EPYC, Intel Xeon).", "r²SCAN single point in VASP, with Bader's charges by critic2 (192 atoms): 836 s on 32 vCPUs (AMD EPYC)."]}